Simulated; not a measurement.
{"reaction": "Co(acac)2 + OH → Co(CH3C(O)CHC(CH2)O)(acac) + H2O", "what": "Abstraction in the gas: OH takes H from C.", "abbreviations": {"acac": "acetylacetonate, C5H7O2"}, "about": "One reaction of two uncharged molecules in the gas. The first is a precursor for atomic layer or chemical vapour deposition, a fragment of one or the product of its earlier exchanges, and the other a co-reactant, etchant, by-product or radical that it may meet. Such reactions run where doses overlap, and are only analogues of those on a surface. The reaction was listed by rule, so the same pair may react faster in another way, and its molecules may never have been made. Each is taken as a monomer, though some, such as BH3 and many of Al's, dimerise. Formulas show which atoms are joined, and no multiple bonds.", "method": {"program": "PySCF 2.15.1, in Gaussian basis sets with density fitting. Elements beyond Kr have scalar-relativistic core potentials, and lighter ones no relativity.", "search": "The learned potential OrbMol-v2 searched each molecule's shapes, conformers and spins. It sought the path from random guesses with the bonds half made, and by drawing the free molecules together, and followed each saddle down on both sides. Isomers of one complex are taken to interconvert freely.", "structures": "The lowest few forms of each molecule and the lowest path's saddles were relaxed in ωB97X-D3(BJ), in def2-TZVP with def2-SVP on C and H. So were that path's intermediates, and the reactants' complex and the deepest one where the potential binds them by over 34 kJ/mol, in one whole spin. That functional also gave the harmonic vibrations (by finite differences), the dipoles, the Mayer bond orders and the Hirshfeld charges, whose free atoms are spherical, spin-restricted Hartree–Fock ones.", "energies": "Single points on those structures in def2-TZVPD, with no counterpoise correction. ωB97M-V is the main method, and each molecule has the spin that is lowest in it. Open shells are unrestricted, and so is a singlet saddle, pair's complex or molecule with a partly filled d shell, where ωB97X-D3(BJ) finds that lower. Those states were tested for stability only in that functional, from which the others start. The d⁰ molecules of Cr, Ru and Os were tested too, unless a doubt says otherwise, but are taken as open shells only where all four functionals prefer that by 8 kJ/mol or more, since exact exchange favours it. Other singlet molecules are restricted and untested. r²SCAN has no exact exchange, and usually puts barriers too low. Spin–orbit coupling is left out, but for the levels of free O, OH and halogen atoms, which are from separate first-order PBE0 runs in our DFT code.", "thermal_terms": "Ideal gases at 1 bar, of rigid rotors with unscaled harmonic vibrations, each in one conformer. The entropy of modes under about 100 cm⁻¹ is damped by Grimme's formula. All the methods share these terms.", "rates": "Transition-state theory from the free reactants over each saddle, with Eckart's tunnelling. That is in series with their meeting, as hard spheres 5 Å across, and with the products' parting, by detailed balance with such a meeting (or for a single product, with its falling apart at kT/h). They're forward rates, in the limit of high pressure, with any complex in a steady state. An error of 10 kJ/mol changes one eightfold at 300 °C. The shared entropies' error can be tenfold too, and isn't in the spread."}, "known_errors": ["Against measurements on small molecules, ωB97M-V missed three of our five marks. Its reaction enthalpies are off by 7 kJ/mol on average (8%) in 27 cases with no transition metal, which passed, and by 20 (24%) in 14 with one, which missed. Its 16 rates of abstraction are off threefold on average, which passed. Its 12 other rates are off twentyfold, and their changes between like cases by 106%, which missed. The worst are its only two of transition metals: Ti(NMe2)4 with NH3 is ten million times too slow, for no known reason, and Fe(CO)4 with H2, which changes spin, 20,000 times too fast. Its 20 activation energies are off by 7 kJ/mol (42%), which missed. In that order CCSD(T), which lacks that Ti case, is off by 6%, 16%, elevenfold, eightfold and 21%. Four more cases have no calculated rate. Nearly all the rates are of silanes and germanes, and none is of Mo, W, Ru, Rh or Ir, nor of an exchange between centres, a silylation, an addition to an oxo or a transfer of O.", "In 47 random cases with a rate, most of them small, a separate search from other random starts gave one over ten times higher in 1 (2%), by 300,000 times, and over ten times lower in 2.", "DFT refines only the potential's lowest saddle for a stage, unless that fails. "], "molecules": {"Co(acac)2": {"spin": "quartet", "reacting_bonds": ["C–H 1.10 Å, order 0.95"], "charges_e": ["Co +0.43", "C -0.12"], "dipole_D": 0.01, "symmetry_number": 4}, "OH": {"spin": "doublet", "dipole_D": 1.75, "symmetry_number": 1}, "Co(CH3C(O)CHC(CH2)O)(acac)": {"spin": "quintet", "charges_e": ["Co +0.42"], "dipole_D": 0.53, "symmetry_number": 1}, "H2O": {"spin": "singlet", "reacting_bonds": ["O–H 0.96 Å, order 1.00"], "dipole_D": 2.05, "symmetry_number": 2}}, "reaction_enthalpy_at_298_K_kJ_mol": {"ωB97M-V": -95.6, "PW6B95-D3(BJ)": -100.7, "PBE0-D3(BJ)": -100.7, "r²SCAN-D4": -111.3, "range": "15.7 kJ/mol, 15% of their mean size", "signs": "agree"}, "of_which_zero_point_kJ_mol": -1.3, "reaction_entropy_at_298_K_J_mol_K": 8.9, "ωB97M-V_reaction_free_energy_at_1_bar_kJ_mol": {"100 °C": -99.2, "200 °C": -100.5, "300 °C": -101.9, "400 °C": -103.3}, "paths": [{"whole_spin": "quintet", "tries": 224, "path": "The lowest found. A lower one may exist.", "stages": [{"saddle_between": "the reactants' complex and the products' complex, by descents on the potential, whose saddle is like this one", "imaginary_mode_cm-1": "1234i", "enthalpy_over_the_free_reactants_at_298_K_kJ_mol": {"ωB97M-V": -3.0, "PW6B95-D3(BJ)": -13.4, "PBE0-D3(BJ)": -18.8, "r²SCAN-D4": -33.6, "range": "30.6 kJ/mol, 178% of their mean size", "signs": "agree"}, "of_which_zero_point_kJ_mol": -5.4, "entropy_at_298_K_J_mol_K": -130.1, "parting": ["C–H 1.22 Å, order 0.67"], "forming": ["O–H 1.31 Å, order 0.38"], "other_bonds_between_the_two": ["C–O 2.50 Å, order 0.13"], "charge_on_the_first_reactants_atoms_e": 0.1, "spin_on_them": 3.38, "structure_Å": "Co 0.00 0.00 0.00; C -0.82 3.69 1.89; H 0.11 4.20 1.63; H -1.66 4.39 1.81; H -0.73 3.34 2.93; C -0.98 2.49 0.99; O -0.04 1.63 1.06; C -2.12 2.39 0.16; H -2.84 3.21 0.21; C -2.40 1.34 -0.73; C -3.67 1.39 -1.55; H -3.41 1.35 -2.62; H -4.26 2.30 -1.36; H -4.28 0.50 -1.33; O -1.68 0.31 -0.93; C 3.47 -1.37 -2.00; H 4.10 -0.48 -1.84; H 3.08 -1.32 -3.02; H 4.09 -2.28 -1.88; C 2.31 -1.33 -1.03; O 1.57 -0.31 -1.12; C 2.13 -2.40 -0.12; H 2.86 -3.21 -0.16; C 1.11 -2.50 0.83; C 1.06 -3.70 1.73; H 0.08 -4.19 1.71; H 1.12 -3.24 2.87; H 1.90 -4.39 1.63; O 0.18 -1.65 1.03; O 0.92 -2.47 3.90; H 0.40 -1.79 3.41"}], "lowest_complexes_found": [{"what": "the products' complex", "enthalpy_over_the_free_reactants_at_298_K_kJ_mol": {"ωB97M-V": -122.6, "PW6B95-D3(BJ)": -124.3, "PBE0-D3(BJ)": -121.8, "r²SCAN-D4": -137.5, "range": "15.7 kJ/mol, 12% of their mean size", "signs": "agree"}, "entropy_at_298_K_J_mol_K": -121.8, "parting": ["C–H 3.70 Å, order 0.00"], "forming": ["O–H 0.97 Å, order 0.97"], "other_bonds_between_the_two": ["Co–O 2.44 Å, order 0.20"], "charge_on_the_first_reactants_atoms_e": 0.1, "spin_on_them": 3.98}, {"what": "the reactants' complex", "enthalpy_over_the_free_reactants_at_298_K_kJ_mol": {"ωB97M-V": -60.7, "PW6B95-D3(BJ)": -63.4, "PBE0-D3(BJ)": -55.4, "r²SCAN-D4": -82.8, "range": "27.4 kJ/mol, 42% of their mean size", "signs": "agree"}, "entropy_at_298_K_J_mol_K": -127.9, "parting": ["C–H 1.10 Å, order 0.95"], "forming": ["O–H 3.50 Å, order 0.00"], "other_bonds_between_the_two": ["Co–O 1.99 Å, order 0.52", "C–O 2.26 Å, order 0.32"], "charge_on_the_first_reactants_atoms_e": 0.18, "spin_on_them": 3.6}]}], "rates": {"°C": [100, 200, 300, 400], "log10_rate_constant_cm3_per_molecule_and_s": {"ωB97M-V": [-12.9, -12.8, -12.8, -12.7], "PW6B95-D3(BJ)": [-11.4, -11.7, -11.8, -11.9], "PBE0-D3(BJ)": [-10.6, -11.1, -11.3, -11.4], "r²SCAN-D4": [-9.3, -9.6, -10.0, -10.3], "range": [3.6, 3.2, 2.8, 2.4]}, "ωB97M-V_log10_chance_per_collision": [-3.6, -3.6, -3.6, -3.6], "ωB97M-V_limited_at_300_°C_by": "a saddle", "ωB97M-V_tunnelling_factor_at_the_highest_saddle": [0.95, 0.93, 0.92, 0.91]}, "run_times": ["search over shapes, conformers and spins, with the learned potential OrbMol-v2, 2 runs (28 to 29 atoms): 114 to 211 s each on 16 vCPUs (AMD EPYC, Intel Xeon).", "ωB97X-D3(BJ) relaxations and vibrations, and single points in four functionals, in PySCF, 2 runs (28 to 29 atoms): 11,269 to 13,476 s each on 16 vCPUs (AMD EPYC, Intel Xeon).", "search over shapes, conformers and spins, with the learned potential OrbMol-v2, 2 runs (2 to 3 atoms): 9 to 13 s each on 4 vCPUs (Intel Xeon).", "ωB97X-D3(BJ) relaxations and vibrations, and single points in four functionals, in PySCF, 2 runs (2 to 3 atoms): 7 to 18 s each on 4 vCPUs (AMD EPYC).", "search for a reaction's path, with the learned potential OrbMol-v2, 2 runs (31 atoms): 928 to 1,159 s each on 16 vCPUs (AMD EPYC, Intel Xeon).", "ωB97X-D3(BJ) saddle search and vibrations, and single points in four functionals, in PySCF (31 atoms): 14,133 s on 16 vCPUs (Intel Xeon).", "ωB97X-D3(BJ) relaxation of a complex, its vibrations, and single points in four functionals, in PySCF, 2 runs (31 atoms): 11,097 to 13,808 s each on 16 vCPUs (AMD EPYC)."]}